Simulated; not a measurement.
{"formula": "YAgP2Se6", "space_group": "P-31c", "property": "infrared spectrum", "method": {"name": "r²SCAN+rVV10, from the harmonic vibrations at Γ and the Born charges, with the response to a field in r²SCAN", "program": "dft", "known_error": "In our tests of r²SCAN on 200 measured infrared and Raman lines of 41 crystals, half of the frequencies were within 1.6% and nine in ten within 7%, soft ones worst, but no intensity was compared with a measurement."}, "notes": ["By symmetry, the optical modes are 4A1g + 10Eg, seen in Raman spectra alone; 5A2u + 9Eu, seen in infrared spectra alone; and 4A1u + 6A2g, seen in neither.", "Only a few kinds of bond are examined in naming a mode's motion, so it may also stretch others.", "The lines are at their harmonic, transverse frequencies. Stability away from Γ wasn't calculated. Intensities are areas, averaged over directions and for a mole of the formula as it's written. A relative one has the largest as 100, and is null where symmetry forbids the line. Brackets give the direction of the field that is absorbed. Only the main shares of the kinetic energy are given.", "The remaining notes are on the crystal's structure and ground state.", "r²SCAN+rVV10 puts Cu's and Ag's filled d levels too high, so such a compound's gap is typically 0.6 to 1.1 eV too narrow, and can close."], "caution": "Some of these results are doubtful; see the notes after them.", "values": {"infrared_active_lines": 14, "strongest_line_cm-1": 434, "its_intensity_km_per_mol": 1207, "total_intensity_km_per_mol": 1992, "highest_polar_longitudinal_frequency_cm-1": 453, "lines": [{"frequency_cm-1": 16, "symmetry": "A2u (∥ c)", "relative_intensity": 0, "raman_active": false, "kinetic_energy": "Ag 47%, Se 40%"}, {"frequency_cm-1": 17, "symmetry": "A2g", "relative_intensity": null, "raman_active": false, "kinetic_energy": "Ag 64%, Se 34%"}, {"frequency_cm-1": 22, "symmetry": "Eg", "relative_intensity": null, "raman_active": true, "kinetic_energy": "Ag 48%, Se 41%"}, {"frequency_cm-1": 32, "symmetry": "Eu (⊥ c)", "relative_intensity": 2, "raman_active": false, "kinetic_energy": "Ag 79%", "motion": "stretches Ag–Se"}, {"frequency_cm-1": 35, "symmetry": "Eg", "relative_intensity": null, "raman_active": true, "kinetic_energy": "Ag 48%, Se 36%", "motion": "stretches Ag–Se"}, {"frequency_cm-1": 44, "symmetry": "A2g", "relative_intensity": null, "raman_active": false, "kinetic_energy": "Se 67%, Y 25%", "motion": "shifts P₂Se₆ groups"}, {"frequency_cm-1": 68, "symmetry": "Eu (⊥ c)", "relative_intensity": 1, "raman_active": false, "kinetic_energy": "Se 91%", "motion": "turns P₂Se₆ groups"}, {"frequency_cm-1": 71, "symmetry": "Eg", "relative_intensity": null, "raman_active": true, "kinetic_energy": "Se 92%", "motion": "turns P₂Se₆ groups"}, {"frequency_cm-1": 75, "symmetry": "A2u (∥ c)", "relative_intensity": 0, "raman_active": false, "kinetic_energy": "Se 55%, Ag 36%", "motion": "stretches Ag–Se"}, {"frequency_cm-1": 80, "symmetry": "A2g", "relative_intensity": null, "raman_active": false, "kinetic_energy": "Se 59%, Ag 34%", "motion": "stretches Ag–Se"}, {"frequency_cm-1": 98, "symmetry": "A1u", "relative_intensity": null, "raman_active": false, "kinetic_energy": "Se 100%", "motion": "bends P₂Se₆ groups"}, {"frequency_cm-1": 98, "symmetry": "A1g", "relative_intensity": null, "raman_active": true, "kinetic_energy": "Se 100%", "motion": "bends P₂Se₆ groups"}, {"frequency_cm-1": 100, "symmetry": "Eu (⊥ c)", "relative_intensity": 3, "raman_active": false, "kinetic_energy": "Se 78%, Y 17%", "motion": "bends P₂Se₆ groups"}, {"frequency_cm-1": 104, "symmetry": "Eg", "relative_intensity": null, "raman_active": true, "kinetic_energy": "Se 73%, Y 22%", "motion": "bends P₂Se₆ groups"}, {"frequency_cm-1": 114, "symmetry": "Eu (⊥ c)", "relative_intensity": 6, "raman_active": false, "kinetic_energy": "Se 94%", "motion": "bends P₂Se₆ groups"}, {"frequency_cm-1": 116, "symmetry": "Eg", "relative_intensity": null, "raman_active": true, "kinetic_energy": "Se 92%", "motion": "bends P₂Se₆ groups"}, {"frequency_cm-1": 137, "symmetry": "A2g", "relative_intensity": null, "raman_active": false, "kinetic_energy": "Se 44%, P 29%, Y 27%", "motion": "bends P₂Se₆ groups"}, {"frequency_cm-1": 139, "symmetry": "A2u (∥ c)", "relative_intensity": 0, "raman_active": false, "kinetic_energy": "Se 44%, Y 30%, P 26%"}, {"frequency_cm-1": 140, "symmetry": "Eg", "relative_intensity": null, "raman_active": true, "kinetic_energy": "Se 82%", "motion": "bends P₂Se₆ groups"}, {"frequency_cm-1": 140, "symmetry": "Eu (⊥ c)", "relative_intensity": 2, "raman_active": false, "kinetic_energy": "Se 81%", "motion": "bends P₂Se₆ groups"}, {"frequency_cm-1": 145, "symmetry": "A1u", "relative_intensity": null, "raman_active": false, "kinetic_energy": "Se 98%", "motion": "bends P₂Se₆ groups"}, {"frequency_cm-1": 151, "symmetry": "A1g", "relative_intensity": null, "raman_active": true, "kinetic_energy": "Se 98%", "motion": "bends P₂Se₆ groups"}, {"frequency_cm-1": 156, "symmetry": "Eu (⊥ c)", "relative_intensity": 1, "raman_active": false, "kinetic_energy": "Se 93%", "motion": "bends P₂Se₆ groups"}, {"frequency_cm-1": 160, "symmetry": "Eg", "relative_intensity": null, "raman_active": true, "kinetic_energy": "Se 95%", "motion": "bends P₂Se₆ groups"}, {"frequency_cm-1": 185, "symmetry": "Eu (⊥ c)", "relative_intensity": 40, "raman_active": false, "kinetic_energy": "Se 52%, Y 48%", "motion": "stretches Y–Se"}, {"frequency_cm-1": 188, "symmetry": "Eg", "relative_intensity": null, "raman_active": true, "kinetic_energy": "Se 54%, Y 46%", "motion": "stretches Y–Se"}, {"frequency_cm-1": 218, "symmetry": "A1g", "relative_intensity": null, "raman_active": true, "kinetic_energy": "Se 96%", "motion": "stretches P–P"}, {"frequency_cm-1": 220, "symmetry": "A1u", "relative_intensity": null, "raman_active": false, "kinetic_energy": "Se 96%", "motion": "stretches P–P"}, {"frequency_cm-1": 221, "symmetry": "A2u (∥ c)", "relative_intensity": 3, "raman_active": false, "kinetic_energy": "Se 60%, Y 40%", "motion": "stretches Y–Se"}, {"frequency_cm-1": 224, "symmetry": "A2g", "relative_intensity": null, "raman_active": false, "kinetic_energy": "Se 59%, Y 41%", "motion": "stretches Y–Se"}, {"frequency_cm-1": 310, "symmetry": "A2u (∥ c)", "relative_intensity": 3, "raman_active": false, "kinetic_energy": "P 59%, Se 37%", "motion": "stretches P–Se symmetrically"}, {"frequency_cm-1": 311, "symmetry": "A2g", "relative_intensity": null, "raman_active": false, "kinetic_energy": "P 59%, Se 37%", "motion": "stretches P–Se symmetrically"}, {"frequency_cm-1": 434, "symmetry": "Eu (⊥ c)", "relative_intensity": 100, "raman_active": false, "kinetic_energy": "P 81%, Se 19%", "motion": "stretches P–Se antisymmetrically"}, {"frequency_cm-1": 436, "symmetry": "Eg", "relative_intensity": null, "raman_active": true, "kinetic_energy": "P 81%, Se 19%", "motion": "stretches P–Se antisymmetrically"}, {"frequency_cm-1": 445, "symmetry": "Eu (⊥ c)", "relative_intensity": 0, "raman_active": false, "kinetic_energy": "P 85%", "motion": "stretches P–Se antisymmetrically"}, {"frequency_cm-1": 445, "symmetry": "Eg", "relative_intensity": null, "raman_active": true, "kinetic_energy": "P 85%", "motion": "stretches P–Se antisymmetrically"}, {"frequency_cm-1": 467, "symmetry": "A1g", "relative_intensity": null, "raman_active": true, "kinetic_energy": "P 95%", "motion": "stretches P–Se symmetrically"}, {"frequency_cm-1": 470, "symmetry": "A1u", "relative_intensity": null, "raman_active": false, "kinetic_energy": "P 95%", "motion": "stretches P–Se symmetrically"}]}, "structure": {"cell": {"a": 6.601, "c": 13.504}, "sites": [["Ag", "2c", "1/3", "2/3", 0.25], ["Y", "2a", 0, 0, 0.25], ["P", "4f", "1/3", "2/3", 0.6663], ["Se", "12i", 0.0195, 0.3477, 0.6173]], "relaxed_in": "r²SCAN+rVV10", "starting_structure": "a guess, made by putting other elements into another crystal's structure, and relaxing or resizing it with learned potentials"}, "ground_state": {"method": "r²SCAN+rVV10", "program": "dft", "energy_above_hull_meV_per_atom": 0, "magnetic_order": "none"}, "notes_on_the_results": {"notes": ["The Born charges, as means over directions and each element's atoms, are 1.34 for Ag, 3.23 for Y, 2.00 for P and −1.43 for Se. A line's dipole needn't follow from the mean Born charges, since their principal values run from 0.91 to 1.55 for Ag, from 1.87 to 3.90 for Y, from 0.47 to 2.77 for P and from −2.41 to −0.60 for Se.", "The lowest vibration at Γ, at 16 cm⁻¹, is too near zero to tell whether the crystal would distort."]}, "run_times": {"this_property": ["r²SCAN+rVV10 finite-difference Γ-point phonons with their ground state (20 atoms, 32 k-points): 3.0 min on 16 vCPUs (Intel Xeon).", "r²SCAN DFPT permittivity and Born charges with their ground state (20 atoms, 32 k-points, further k-points of its own for the field's response): 30 s on 16 vCPUs (AMD EPYC).", "Together these used 56 vCPU-minutes."]}}